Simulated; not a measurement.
{"material": "amorphous As₂₉Si₁₈S₅₃", "family": "chalcogenide glasses", "design": {"Ge": 0, "As": 29, "Sb": 0, "Si": 18, "Ga": 0, "chalcogens": {"S": 100}}, "nominal_atomic_percent": {"As": 29, "Si": 18, "S": 53.0}, "method": "One small cell of this glass, which a learned potential quenched from the melt. r²SCAN-D3 in the DFT code relaxed the atoms without spin, in a cell whose volume the potential had set, and HSE06 was run on the result. A gap lies between a cell's highest filled and lowest empty levels at Γ. The gap without tail states leaves about four orbitals per hundred atoms out of each band. The formation energy is from the elements' crystals, with no correction. The quench is many orders of magnitude faster than any real melt's, and the glass has no hydrogen or pores, so a deposited film may be denser or lighter. This composition may crystallise or unmix when it is really melted. In tests r²SCAN-D3 lowered the potential's resting cells by 20 to 75 meV/atom, so the potential's structures are approximate.", "check_against_measurements": "None of these values has been checked against measurements.", "atoms_in_the_cell": {"As": 24, "S": 44, "Si": 15}, "shows_crystalline_order": false, "formation_energy_ev_per_atom": -0.352, "r2scan_gap_ev": 1.95, "r2scan_gap_without_tail_states_ev": 2.49, "hse06_gap_ev": 2.501, "hse06_gap_without_tail_states_ev": 3.074, "relaxation": {"converged": true, "steps": 17, "energy_change_ev": -0.883, "largest_force_left_ev_per_angstrom": 0.032}, "structure_from_the_learned_potential": {"cubic_cell_side_angstrom": 13.508, "positions_angstrom": {"As": [[2.476, 6.195, 7.061], [4.487, 3.29, 7.663], [5.236, 2.071, 11.126], [4.368, 5.419, 11.837], [7.916, 2.56, 7.161], [0.582, 8.0, 13.083], [3.011, 13.079, 2.234], [4.161, 9.02, 6.297], [1.195, 7.958, 4.314], [5.322, 0.609, 13.137], [4.059, 11.306, 7.303], [3.343, 1.617, 0.666], [13.464, 4.853, 4.494], [3.882, 2.989, 5.307], [13.222, 11.713, 12.752], [1.764, 8.524, 6.677], [2.287, 5.751, 4.639], [9.635, 9.129, 5.539], [4.637, 8.409, 8.69], [0.48, 5.179, 8.215], [5.682, 4.725, 4.741], [6.535, 4.634, 7.087], [1.173, 9.986, 11.699], [9.999, 3.179, 5.984]], "S": [[8.949, 4.78, 12.503], [11.751, 5.948, 0.631], [3.93, 7.661, 11.902], [9.359, 10.402, 7.404], [5.546, 5.154, 0.251], [10.879, 7.783, 11.135], [6.275, 11.813, 7.146], [7.419, 1.847, 10.48], [2.423, 11.374, 0.838], [11.414, 11.683, 11.427], [8.238, 12.441, 12.27], [5.416, 10.633, 12.656], [7.452, 7.926, 12.821], [10.285, 1.458, 12.407], [12.144, 0.536, 7.93], [9.728, 3.431, 8.176], [6.876, 8.67, 8.851], [8.42, 6.37, 2.168], [12.386, 6.801, 8.235], [10.57, 9.185, 0.757], [10.07, 3.591, 2.177], [4.387, 0.31, 9.995], [0.6, 6.513, 11.347], [10.654, 12.509, 1.31], [13.269, 3.86, 6.528], [13.108, 10.534, 2.797], [12.708, 6.986, 4.706], [1.586, 2.3, 9.25], [1.441, 0.173, 6.361], [9.46, 5.283, 5.274], [1.803, 1.072, 12.559], [11.99, 0.016, 4.33], [1.246, 12.637, 9.784], [5.118, 12.203, 2.401], [7.085, 1.73, 0.474], [5.036, 1.454, 6.486], [4.72, 8.703, 1.641], [7.372, 8.845, 5.368], [0.045, 9.59, 9.754], [12.655, 10.949, 6.193], [4.024, 10.453, 9.399], [7.008, 3.335, 3.596], [9.827, 10.764, 3.971], [6.249, 5.513, 10.558]], "Si": [[8.694, 4.636, 3.401], [7.098, 5.847, 12.471], [12.783, 7.653, 10.137], [7.31, 9.941, 7.195], [0.721, 0.578, 8.326], [2.382, 0.761, 10.533], [11.704, 7.823, 13.093], [11.827, 11.389, 4.287], [4.437, 10.737, 1.032], [10.263, 12.847, 12.752], [9.754, 5.275, 0.903], [5.437, 8.562, 13.123], [12.91, 13.074, 6.192], [8.201, 1.066, 12.278], [11.925, 10.81, 1.042]]}}, "structure_relaxed_by_dft": {"cubic_cell_side_angstrom": 13.508, "positions_angstrom": {"As": [[2.389, 6.186, 6.781], [4.118, 3.253, 7.193], [5.254, 2.152, 11.419], [4.318, 5.484, 11.687], [7.521, 2.79, 7.368], [0.699, 7.739, 13.029], [3.146, 12.961, 2.414], [4.26, 8.934, 6.055], [1.33, 8.008, 4.022], [5.491, 0.469, 13.229], [4.193, 11.24, 7.041], [3.691, 1.533, 0.986], [13.225, 5.081, 4.269], [3.812, 2.997, 4.756], [13.33, 11.607, 12.868], [1.829, 8.565, 6.408], [2.113, 5.656, 4.4], [9.887, 9.268, 5.72], [4.521, 8.309, 8.478], [0.385, 5.284, 7.972], [5.627, 4.711, 4.455], [6.123, 4.757, 6.887], [1.253, 9.827, 11.805], [9.666, 3.184, 6.223]], "S": [[8.945, 4.714, 12.433], [11.774, 5.748, 0.588], [4.017, 7.754, 11.764], [9.477, 10.257, 7.738], [5.476, 5.113, 0.116], [10.952, 7.778, 11.199], [6.434, 11.656, 7.069], [7.347, 1.993, 10.633], [2.59, 11.381, 0.887], [11.573, 11.537, 11.433], [8.348, 12.379, 11.901], [5.519, 10.627, 12.671], [7.484, 7.838, 12.709], [10.379, 1.38, 12.327], [11.949, 0.486, 8.275], [9.331, 3.781, 8.327], [6.757, 8.501, 8.818], [8.454, 6.233, 2.101], [12.367, 6.973, 8.134], [10.813, 8.996, 0.99], [10.032, 3.35, 2.056], [4.24, 0.522, 10.186], [0.639, 6.351, 11.231], [10.579, 12.446, 1.199], [12.98, 4.121, 6.314], [13.129, 10.897, 2.914], [12.7, 7.283, 4.37], [1.174, 2.421, 9.794], [1.327, 0.401, 6.803], [9.41, 5.205, 5.157], [2.048, 1.634, 12.896], [11.962, 0.303, 4.629], [1.235, 12.735, 10.146], [5.249, 12.066, 2.548], [7.335, 1.447, 0.59], [4.863, 1.469, 6.032], [4.846, 8.609, 1.609], [7.704, 8.74, 5.44], [0.259, 9.476, 9.82], [12.73, 11.104, 6.276], [3.82, 10.379, 9.099], [7.029, 3.202, 3.54], [9.808, 11.046, 4.244], [6.239, 5.404, 10.478]], "Si": [[8.7, 4.474, 3.306], [7.11, 5.756, 12.396], [12.798, 7.607, 10.127], [7.447, 9.801, 7.295], [0.505, 0.685, 8.757], [2.294, 0.925, 10.88], [11.826, 7.685, 13.15], [11.817, 11.666, 4.422], [4.593, 10.661, 1.076], [10.315, 12.745, 12.595], [9.778, 5.103, 0.865], [5.511, 8.545, 13.063], [12.839, 13.239, 6.476], [8.295, 0.985, 12.246], [11.947, 10.807, 1.112]]}}, "run_times": ["a learned potential's quench at 0.5 K/ps in LAMMPS, 4 melts to a run, 4 runs (400 atoms): 4,382 to 4,534 s each on 4 vCPUs (Intel Xeon).", "a learned potential's quench of 6 small cells in LAMMPS (83 atoms): 241 s on 4 vCPUs (AMD EPYC).", "r²SCAN-D3 relaxation, 6 runs (81 to 83 atoms): 46 to 438 s each on 16 vCPUs (AMD EPYC, Intel Xeon).", "r²SCAN-D3 single point, 6 runs (81 to 83 atoms): 8 to 34 s each on 16 vCPUs (AMD EPYC, Intel Xeon).", "HSE06 single point, 6 runs (81 to 83 atoms): 20 to 35 s each on 16 vCPUs (AMD EPYC)."]}